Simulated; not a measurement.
{"formula": "Ra3P2S8", "space_group": "P-3m1", "property": "Bader charges", "method": {"name": "r²SCAN+rVV10, with Bader's analysis of the density", "program": "our DFT code", "known_error": "In our tests on over 100 crystals, our DFT code's and VASP's mean charges of an element differed by 0.01 e in the median, and by about 0.3 e at most, in perchlorates, where our DFT code's match a calculation with all the electrons."}, "notes": ["Sites are numbered by element in the order of the structure's list, and are given only where an element's atoms differ by 0.05 e or more.", "A Bader charge is not an oxidation state: in a salt it's usually smaller, and in an alloy it also counts how the atoms share the space.", "Our own script averages the atoms' charges, and gives any maximum of the density on a bond between two like atoms of a non-metal or metalloid to those atoms.", "The values leave out spin–orbit coupling.", "The remaining notes are on the crystal's structure and ground state.", "Nearly all the compounds of Ra from which the hull is built are copies of like elements' compounds, so a missing competing phase is likelier than usual.", "The gap in r²SCAN+rVV10 is typically 20 to 30% too narrow, by our tests."], "values": {"mean_charges_e": {"Ra": 1.57, "P": 1.69, "S": -1.01}, "charges_of_unlike_sites_e": {"Ra1": 1.61, "Ra2": 1.56, "S1": -1.06, "S2": -1.0}, "mean_basin_volumes_Å3": {"Ra": 30.1, "P": 9.6, "S": 29.7}}, "structure": {"cell": {"a": 6.723, "c": 8.872}, "sites": [["Ra", "1a", 0, 0, 0], ["Ra", "2d", "1/3", "2/3", 0.3654], ["P", "2d", "1/3", "2/3", 0.7807], ["S", "2d", "1/3", "2/3", 0.0078], ["S", "6i", 0.1706, 0.8294, 0.6928]], "relaxed_in": "r²SCAN+rVV10", "starting_structure": "a guess, made by putting other elements into another crystal's structure, with its cell estimated from like compounds, by learned potentials and a fit to DFT's volumes"}, "ground_state": {"method": "r²SCAN+rVV10", "program": "our DFT code", "energy_above_hull_meV_per_atom": 0, "magnetic_order": "none"}, "run_times": {"this_property": ["Our DFT code, r²SCAN+rVV10 single point with Bader charges (13 atoms, 144 k-points): 48 s on 4 vCPUs (Intel Xeon)."]}}